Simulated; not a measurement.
{"series": "Paramagnetic pairs with N on a site of O in rock-salt MgO, at the charge +2", "what_changes": "its partner (a small v is a vacancy)", "about": "These values are gathered from the members' own records, and the series may have further members that aren't given here. A pair of members is compared in the methods that have both. The methods disagree on it if two put it in opposite orders, each by more than any stated margin, and it's otherwise too close to tell if one is within that margin. Signs are counted likewise. A percentage is null where the mean size is within the margin. Agreement between methods doesn't show that they're right.", "quantities": [{"quantity": "the principal hyperfine coupling of ²⁵Mg, for the shell and along the axis where it's largest in HSE06, in MHz", "methods_and_checks": ["These are calculated by DFT in VASP, in HSE06, a dielectric-dependent PBE0, r²SCAN and PBEsol, all at HSE06's static structure, with no spin–orbit coupling. Even in the hybrids, a small isotropic part can be off by tens of per cent or more for that reason, as each record's tests on radicals show. Each cell has one k-point. For the same spin density a coupling goes as 1/S. Against measured couplings, HSE06's median error in size was 7% for nuclei other than transition-metal guests' own, which passed our check, and 39% for those, which missed it: d³ and d⁵ ions were too small, and the d⁷ and d⁸ ions of Co, Ni and Cu too large."], "members": [{"member": "N_O, S = 1", "HSE06": 4.25, "DD-PBE0": 4.61, "r²SCAN": 3.7, "PBEsol": 2.8}, {"member": "Ti_Mg, S = 1/2", "HSE06": 2.02, "DD-PBE0": 2.06, "r²SCAN": 1.96, "PBEsol": 1.88}, {"member": "v_O, S = 1/2", "HSE06": -8.04, "DD-PBE0": -8.83, "r²SCAN": -6.94, "PBEsol": -5.6}], "agreement": {"margin": 1.0, "all methods": {"on_each_member's_sign": {"agree": 3, "disagree": 0}, "on_each_pair's_order": {"agree": 2, "disagree": 0, "too_close_to_tell": 1}}, "DD-PBE0 against HSE06": {"on_each_member's_sign": {"agree": 3, "disagree": 0}, "on_each_pair's_order": {"agree": 3, "disagree": 0}, "mean_difference": -0.13, "mean_absolute_difference_as_percent_of_the_mean_size": 8.3, "mean_absolute_difference_in_changes_between_members_as_percent_of_their_mean_size": 9.4}, "r²SCAN against HSE06": {"on_each_member's_sign": {"agree": 3, "disagree": 0}, "on_each_pair's_order": {"agree": 3, "disagree": 0}, "mean_difference": 0.163, "mean_absolute_difference_as_percent_of_the_mean_size": 11.9, "mean_absolute_difference_in_changes_between_members_as_percent_of_their_mean_size": 13.4}, "PBEsol against HSE06": {"on_each_member's_sign": {"agree": 3, "disagree": 0}, "on_each_pair's_order": {"agree": 2, "disagree": 0, "too_close_to_tell": 1}, "mean_difference": 0.283, "mean_absolute_difference_as_percent_of_the_mean_size": 28.2, "mean_absolute_difference_in_changes_between_members_as_percent_of_their_mean_size": 31.7}}}, {"quantity": "the principal hyperfine coupling of ¹⁷O, for the shell and along the axis where it's largest in HSE06, in MHz", "methods_and_checks": ["These are calculated by DFT in VASP, in HSE06, a dielectric-dependent PBE0, r²SCAN and PBEsol, all at HSE06's static structure, with no spin–orbit coupling. Even in the hybrids, a small isotropic part can be off by tens of per cent or more for that reason, as each record's tests on radicals show. Each cell has one k-point. For the same spin density a coupling goes as 1/S. Against measured couplings, HSE06's median error in size was 7% for nuclei other than transition-metal guests' own, which passed our check, and 39% for those, which missed it: d³ and d⁵ ions were too small, and the d⁷ and d⁸ ions of Co, Ni and Cu too large."], "members": [{"member": "N_O, S = 1", "HSE06": 3.29, "DD-PBE0": 3.42, "r²SCAN": 2.57, "PBEsol": 3.32}, {"member": "Ti_Mg, S = 1/2", "HSE06": -29.3, "DD-PBE0": -28.4, "r²SCAN": -34.9, "PBEsol": -31.1}, {"member": "v_O, S = 1/2", "HSE06": -14.4, "DD-PBE0": -14.2, "r²SCAN": -16.7, "PBEsol": -15.0}], "agreement": {"margin": 1.0, "all methods": {"on_each_member's_sign": {"agree": 3, "disagree": 0}, "on_each_pair's_order": {"agree": 3, "disagree": 0}}, "DD-PBE0 against HSE06": {"on_each_member's_sign": {"agree": 3, "disagree": 0}, "on_each_pair's_order": {"agree": 3, "disagree": 0}, "mean_difference": 0.41, "mean_absolute_difference_as_percent_of_the_mean_size": 2.6, "mean_absolute_difference_in_changes_between_members_as_percent_of_their_mean_size": 2.4}, "r²SCAN against HSE06": {"on_each_member's_sign": {"agree": 3, "disagree": 0}, "on_each_pair's_order": {"agree": 3, "disagree": 0}, "mean_difference": -2.87, "mean_absolute_difference_as_percent_of_the_mean_size": 18.3, "mean_absolute_difference_in_changes_between_members_as_percent_of_their_mean_size": 15.0}, "PBEsol against HSE06": {"on_each_member's_sign": {"agree": 3, "disagree": 0}, "on_each_pair's_order": {"agree": 3, "disagree": 0}, "mean_difference": -0.79, "mean_absolute_difference_as_percent_of_the_mean_size": 5.2, "mean_absolute_difference_in_changes_between_members_as_percent_of_their_mean_size": 5.6}}}]}